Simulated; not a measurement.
{"formula": "BiAuF6", "space_group": "P4_12_12", "property": "band gap", "method": {"name": "HSE06, without phonons or spin–orbit coupling, but for the values that name the coupling", "program": "dft", "known_error": "In our tests on 150 semiconductors to which it gave 1 to 4 eV, HSE06 missed the measured gap by 0.3 eV on average, and was up to about 1 eV too narrow in ionic ones."}, "notes": ["The change that spin–orbit coupling makes to the gap is from HSE06 made self-consistent with it."], "caution": "The crystal's structure or ground state is in some doubt; see the notes after the results.", "structure": {"cell": {"a": 5.905, "c": 29.665}, "sites": [["Bi", "8b", 0.1043, 0.3874, 0.2705], ["Au", "8b", 0.0126, 0.7488, 0.6389], ["F", "4a", 0.1063, 0.1063, 0], ["F", "4a", 0.7248, 0.7248, 0], ["F", "8b", 0.0504, 0.5093, 0.1007], ["F", "8b", 0.0736, 0.0163, 0.6744], ["F", "8b", 0.0967, 0.8806, 0.9142], ["F", "8b", 0.0965, 0.2967, 0.7558], ["F", "8b", 0.0977, 0.4193, 0.1909]], "relaxed_in": "r²SCAN", "starting_structure": "a guess, made by putting other elements into another crystal's structure, and relaxing or resizing it with learned potentials"}, "values": {"band_gap_eV": 2.97, "gap_type": "indirect, but nearly direct", "valence_top_at": "Γ", "conduction_bottom_at": "M", "least_direct_gap_eV": 2.98, "least_direct_gap_at": "Γ", "band_gap_with_spin_orbit_eV": 2.96, "gap_type_with_spin_orbit": "direct, or nearly so", "least_direct_gap_with_spin_orbit_eV": 2.96}, "ground_state": {"method": "r²SCAN", "program": "dft", "energy_above_hull_meV_per_atom": 0, "band_gap_eV": 1.88, "band_gap_with_spin_orbit_eV": 1.89, "magnetic_order": "none"}, "notes_on_the_results": {"notes": ["The remaining notes are on the crystal's structure and ground state.", "The crystal's relaxation moved far from the starting structure."]}, "run_times": {"this_property": ["HSE06 single point with band energies (64 atoms, 9 k-points, bands at 2 k-points): 1.8 min on 32 vCPUs (Intel Xeon).", "HSE06+SOC single point with band energies (64 atoms, 9 k-points, bands at 2 k-points): 19 min on 32 vCPUs (Intel Xeon).", "Together these used 11 vCPU-hours."]}}